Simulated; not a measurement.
{"formula": "Be3(AsO4)2", "space_group": "C2/c", "property": "effective masses", "method": {"name": "r²SCAN without spin–orbit coupling or phonons, as the bare bands' conductivity masses, averaged over each edge's carriers at 300 K", "program": "The DFT code and BoltzTraP2 26.3.1", "known_error": "We have no test on bands as narrow as its holes', whose masses depend strongly on the functional, and whose real carriers often hop as small polarons, while in our tests the electrons' masses of 12 semiconductors were 8% off HSE06's."}, "notes": ["A carrier's mass is the harmonic mean over directions.", "The distance to the next band is the least at one k-point, among the states within 0.1 eV of the edge.", "Coordinates of k are in the reciprocal axes of the conventional cell.", "The remaining notes are on the crystal's structure and ground state.", "The gap in r²SCAN is typically 20 to 30% too narrow, by our tests."], "structure": {"cell": {"a": 7.878, "b": 5.254, "c": 13.744, "beta": 104.48}, "sites": [["Be", "4e", 0, 0.071, 0.25], ["Be", "8f", 0.0367, 0.3305, 0.0614], ["As", "8f", 0.2122, 0.1387, 0.63], ["O", "8f", 0.0728, 0.2652, 0.3509], ["O", "8f", 0.0942, 0.3696, 0.5553], ["O", "8f", 0.1599, 0.1055, 0.7392], ["O", "8f", 0.1806, 0.1253, 0.0629]], "relaxed_in": "r²SCAN", "starting_structure": "a guess, made by putting other elements into another crystal's structure, and relaxing or resizing it with learned potentials"}, "values": {"electron_mass_mₑ": 0.57, "electron_masses_by_direction_mₑ": {"at 17° from [101]": 0.53, "along b": 0.56, "at 15° from [10−1]": 0.62}, "electron_density_of_states_mass_mₑ": 0.56, "effective_density_of_conduction_states_at_300_K_per_cm3": 1e+19, "conduction_bottom_at": "Γ", "distance_to_the_next_conduction_band_eV": 0.62, "hole_mass_mₑ": 13, "hole_masses_by_direction_mₑ": {"at 24° from [10−1]": 7.9, "along b": 16, "at 7° from [101]": 20}, "hole_density_of_states_mass_mₑ": 19, "effective_density_of_valence_states_at_300_K_per_cm3": 2e+21, "valence_top_at": "near k = (1, 0.12, 0)", "distance_to_the_next_valence_band_eV": 0.0}, "ground_state": {"method": "r²SCAN", "program": "dft", "energy_above_hull_meV_per_atom": 0, "magnetic_order": "none"}, "notes_on_the_results": {"notes": ["The valence band comes within 0.02 eV of its top at the zone-boundary point k = (0.5, 0.5, −0.5) too."]}, "run_times": {"this_property": ["r²SCAN single point with band energies, 5 runs (26 atoms, 36 k-points): from 8 s (bands at 57 k-points) to 30 s (bands at 320 k-points) on 16 vCPUs (AMD EPYC), summing to 1.7 min.", "r²SCAN single point with band energies, 2 runs (26 atoms, 36 k-points): 11 s (bands at 12 k-points) and 13 s (bands at 1 k-point) on 4 vCPUs.", "BoltzTraP2, band interpolation and Boltzmann transport (26 atoms, 10 bands, 590 irreducible k-points): 28 s on 4 vCPUs (Intel Xeon).", "Together these used 31 vCPU-minutes."]}}